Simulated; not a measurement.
{"title": "Ordered monolayers of R–SH (R = 1H,1H,2H,2H-perfluorodecyl) on bare AlN(10-10)", "method": "Plane-wave PAW DFT in VASP 6.6.1, at 0 K with no vibrations. rev-vdW-DF2 relaxed the structures, and r²SCAN+rVV10, optB88-vdW and BEEF-vdW are single points on those. The three vdW-DFs use VASP's recommended PAW datasets at 500 eV, and r²SCAN+rVV10 harder ones at 600 eV. The single points have real-space projectors, a dipole correction and on a metal a finer mesh of k-points than the relaxations. Smearing is Gaussian, of 0.15 eV on a metal and otherwise 0.03, and energies are extrapolated to none. At each density, rigid molecules with extended chains were packed from random starts, the learned potential PET-MAD-S with D3 relaxed and varied the best of those, and DFT relaxed the lowest few. The free molecule is the lowest of up to four conformers, with its chain extended. A second search on the potential began from the lowest arrangements of the heads and their protons that it had found with ethyl tails.", "known_errors": "This kind of calculation missed our marks against measured monolayers, each of which was compared at its measured density, or else at the one with the lowest energy per molecule. For 33 layers the change of work function was off by 0.5 to 0.6 eV (69 to 87%, by the functional), mostly too negative, which is about as poor as guessing one value. Only 8 of those were measured from a clean face, and there rev-vdW-DF2 was off by 0.4 eV (56%). The tilts of 22 were off by 23° (109%), mostly too large. The thicknesses of 13 were off by 18%, and the densities of 18 by 19%, both mostly too small. The energies are unchecked. A second, harder search of 55 random layers found a packing over 0.1 eV lower for 3 of them, by up to 0.3 eV (16%). It moved their changes of work function, which depend strongly on the packing, by about 0.14 eV (12%) on average, and by up to 1.6 eV. Finer k-points moved 16 layers' energies by at most 0.02 eV (0.3% on average). The layer is a perfect crystal with at most three molecules in its cell, on a flat face. So small a cell can space the heads unevenly, which overstates a layer's crowding. A real layer has disordered chains, domains and pinholes, and may rebuild the face, as thiolates do on Cu, Ag and Au by binding adatoms. The search started from the stated form of the head, with acidic protons free to move, so another form may be lower. No barrier to forming the layer, or to its falling apart, was calculated. The energies leave out the entropy that a gas loses on binding, and any solvent, so they don't by themselves say which density forms. ", "face": {"name": "bare AlN(10-10)", "made": "The slab was cut from the bulk crystal, with 4 bilayers and a bare, relaxed back. The lowest 2 are held. It keeps the lattice constants of r²SCAN+rVV10, and was relaxed again in each layer's own cell."}, "molecule": {"formula": "C₁₀H₅F₁₇S", "smiles": "SCCC(F)(F)C(F)(F)C(F)(F)C(F)(F)C(F)(F)C(F)(F)C(F)(F)C(F)(F)F", "R": "1H,1H,2H,2H-perfluorodecyl"}, "equation": "R–SH → RS* + H*", "notation": "* marks what is on the face, and a negative energy is downhill from the clean face and the gas. The H* is on one of the face's anions. A tilt is from the face's normal, and the thickness runs from the clean face's highest atom to each molecule's highest, both other than H, and is averaged over the cell's molecules. The change of work function is that of the vacuum level over the face, against that under the slab. It leaves out band bending.", "layers": [{"molecules_per_nm²": 3.24, "area_per_molecule_Å²": 30.9, "molecules_in_the_cell": 1, "k_points": "3×3", "energy_of_the_equation_per_molecule_eV": {"rev-vdW-DF2": -3.76, "r²SCAN+rVV10": -4.08, "optB88-vdW": -4.3, "BEEF-vdW": -3.76}, "energy_per_area_in_rev-vdW-DF2_eV_per_nm²": -12.2, "change_of_work_function_eV": {"rev-vdW-DF2": 0.64, "r²SCAN+rVV10": 0.68, "optB88-vdW": 0.66, "BEEF-vdW": 0.75}, "tilt_of_each_tail_degrees": [38], "thickness_Å": 13.2, "gauche_bonds_within_the_cell's_tails": 0, "each_molecule's_bonds_to_the_face_Å": ["S–Al 2.46, S–Al 2.47"], "packings_relaxed_with_the_potential": 225, "DFT's_other_packings_above_it_eV_per_molecule": [0.2, 0.29]}, {"molecules_per_nm²": 2.59, "area_per_molecule_Å²": 38.6, "molecules_in_the_cell": 2, "k_points": "2×3", "energy_of_the_equation_per_molecule_eV": {"rev-vdW-DF2": -3.64, "r²SCAN+rVV10": -3.98, "optB88-vdW": -4.15, "BEEF-vdW": -3.49}, "energy_per_area_in_rev-vdW-DF2_eV_per_nm²": -9.4, "change_of_work_function_eV": {"rev-vdW-DF2": -0.05, "r²SCAN+rVV10": 0.0, "optB88-vdW": -0.04, "BEEF-vdW": 0.04}, "tilt_of_each_tail_degrees": [53, 44], "thickness_Å": 11.0, "gauche_bonds_within_the_cell's_tails": 1, "each_molecule's_bonds_to_the_face_Å": ["S–Al 2.40, S–Al 2.55", "F–Al 2.16, S–Al 2.28"], "packings_relaxed_with_the_potential": 456, "DFT's_other_packings_above_it_eV_per_molecule": [0.06], "doubts": ["Some of these results are doubtful; see the notes after them."], "notes_on_the_results": {"doubts": ["Another packing fell 1.28 eV a molecule lower in rev-vdW-DF2, as its C–F and C–H bond parted, so this layer may not last."]}}, {"molecules_per_nm²": 2.16, "area_per_molecule_Å²": 46.3, "molecules_in_the_cell": 1, "k_points": "2×4", "energy_of_the_equation_per_molecule_eV": {"rev-vdW-DF2": -3.78, "r²SCAN+rVV10": -4.22, "optB88-vdW": -4.31, "BEEF-vdW": -3.49}, "energy_per_area_in_rev-vdW-DF2_eV_per_nm²": -8.2, "change_of_work_function_eV": {"rev-vdW-DF2": -0.63, "r²SCAN+rVV10": -0.6, "optB88-vdW": -0.62, "BEEF-vdW": -0.55}, "tilt_of_each_tail_degrees": [57], "thickness_Å": 9.6, "gauche_bonds_within_the_cell's_tails": 1, "each_molecule's_bonds_to_the_face_Å": ["F–Al 2.06, S–Al 2.27"], "packings_relaxed_with_the_potential": 239, "DFT's_other_packings_above_it_eV_per_molecule": [0.13]}], "between_the_densities": {"molecules_per_nm²_with_the_lowest_energy_per_molecule": {"rev-vdW-DF2": 2.16, "r²SCAN+rVV10": 2.16, "optB88-vdW": 2.16, "BEEF-vdW": 3.24}, "one_density_is_within_0.05_eV_of_the_lowest_in_every_method": false, "energy_of_each_added_molecule_eV": {"from 2.16 to 2.59 per nm²": {"rev-vdW-DF2": -2.9, "r²SCAN+rVV10": -2.8, "optB88-vdW": -3.3, "BEEF-vdW": -3.5}, "from 2.59 to 3.24 per nm²": {"rev-vdW-DF2": -4.2, "r²SCAN+rVV10": -4.5, "optB88-vdW": -4.9, "BEEF-vdW": -4.9}}, "note": "An added molecule's energy is a small difference between two layers, which magnifies their errors several times."}, "structure_of_one_layer": {"molecules_per_nm²": 3.24, "cell_Å": [[-5.08, 2.924, 0.0], [-0.395, -5.849, 0.0], [0.0, 0.0, 42.0]], "atoms_Å": ["Al -4.17 -2.07 1.20 held", "N -4.99 -0.53 1.00 held", "Al -3.90 0.72 1.76 held", "N -4.79 2.39 1.84 held", "Al -2.75 -1.44 3.68 held", "N -3.64 0.22 3.64 held", "Al -2.94 -4.38 4.51 held", "N -3.83 -2.71 4.53 held", "Al -1.37 -0.73 6.35", "N -2.26 0.95 6.33", "Al -1.56 -3.66 7.27", "N -2.47 -2.00 7.23", "Al -5.13 2.93 9.09", "N -1.29 -4.15 9.17", "Al -0.19 -2.76 9.90", "N -1.12 -1.21 9.91", "Al -1.43 -0.61 1.20 held", "N -2.26 0.93 1.00 held", "Al -1.56 -3.67 1.76 held", "N -2.45 -2.00 1.84 held", "Al -0.40 -5.83 3.68 held", "N -1.29 -4.17 3.64 held", "Al -0.20 -2.92 4.51 held", "N -1.09 -1.24 4.53 held", "Al -4.11 -2.18 6.34", "N -5.02 -0.51 6.33", "Al -3.92 0.75 7.19", "N -4.81 2.44 7.26", "Al -2.70 -1.46 9.04", "N -3.64 0.18 8.94", "Al -3.00 -4.48 9.93", "N -3.81 -2.76 9.92", "S -3.74 0.30 11.84", "C -4.47 1.53 12.98", "C -5.74 0.98 13.63", "C -6.14 1.85 14.81", "F -6.41 3.14 14.40", "F -5.10 1.92 15.72", "C -7.41 1.32 15.57", "F -7.25 -0.03 15.76", "F -8.49 1.49 14.74", "C -7.71 1.99 16.95", "F -6.66 1.74 17.79", "F -7.81 3.34 16.75", "C -9.02 1.49 17.66", "F -8.93 0.13 17.81", "F -10.08 1.79 16.86", "C -9.27 2.12 19.08", "F -8.21 1.83 19.89", "F -9.36 3.47 18.94", "C -10.58 1.61 19.79", "F -11.65 1.91 19.01", "F -10.50 0.25 19.94", "C -10.83 2.23 21.21", "F -10.95 3.58 21.10", "F -9.77 1.95 22.03", "C -12.12 1.71 21.94", "F -12.02 0.39 22.21", "F -12.25 2.38 23.10", "F -13.22 1.91 21.19", "H -4.70 2.45 12.43", "H -3.70 1.75 13.74", "H -5.57 -0.04 14.01", "H -6.56 0.96 12.90", "H -3.94 -2.42 10.89"]}, "run_times": ["rev-vdW-DF2 relaxation of a molecule in VASP, with the learned potential PET-MAD-S choosing the steps, 2 runs (33 atoms): 560 to 885 s each on 32 vCPUs (AMD EPYC).", "single points of a molecule in VASP, in rev-vdW-DF2, optB88-vdW, BEEF-vdW (33 atoms): 979 s on 32 vCPUs (AMD EPYC).", "single points of a molecule in VASP, in r²SCAN+rVV10 (33 atoms): 434 s on 32 vCPUs (AMD EPYC).", "search over packings with the learned potential PET-MAD-S and D3, 12 runs (41 to 81 atoms): 119 to 520 s each on 16 vCPUs (AMD EPYC, Intel Xeon).", "rev-vdW-DF2 relaxation in VASP, with the learned potential PET-MAD-S choosing the steps, 11 runs (65 to 146 atoms): 255 to 4,976 s each on 32 vCPUs (AMD EPYC, Intel Xeon).", "rev-vdW-DF2 relaxation in VASP, with the learned potential PET-MAD-S choosing the steps, 6 runs (32 to 48 atoms): 236 to 612 s each on 16 vCPUs (AMD EPYC, Intel Xeon).", "single points in VASP, in rev-vdW-DF2, optB88-vdW, BEEF-vdW, 4 runs (65 to 146 atoms): 373 to 1,969 s each on 32 vCPUs (AMD EPYC, Intel Xeon).", "single points in VASP, in r²SCAN+rVV10, 6 runs (32 to 146 atoms): 361 to 1,582 s each on 32 vCPUs (AMD EPYC).", "single points in VASP, in rev-vdW-DF2, with spin, 3 runs (65 to 146 atoms): 217 to 982 s each on 32 vCPUs (AMD EPYC, Intel Xeon).", "single points in VASP, in rev-vdW-DF2, optB88-vdW, BEEF-vdW, 2 runs (32 to 48 atoms): 265 to 674 s each on 16 vCPUs (AMD EPYC).", "search over packings with the learned potential PET-MAD-S and D3, 6 runs (98 to 146 atoms): 372 to 2,042 s each on 32 vCPUs (AMD EPYC, Intel Xeon)."]}